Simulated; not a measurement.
{"property": "cleavage with guests", "host": "MoSi2", "host_structure": "C11b", "plane": "(0 0 1)", "guest": "Fe on Mo sites", "coverage": "2.44 per nm², which is 1 in 4 of the plane's own cells", "series": ["The cleavage of C11b MoSi2 on (0 0 1), with guests on Mo sites, 1 in 4 cells", "The cleavage of C11b MoSi2 on (0 0 1), with Fe on Mo sites"], "definition": "The guests lie in an ordered sheet at the cut. The work of separation is the energy to part the crystal at a cut, per unit area, and so is the sum of the two new faces' energies. The rigid one moves the two sides apart with no atom relaxed, and the traction is its slope with the opening. The relaxed work's change for each guest is the guest's energy on the new face less that in the crystal, which is the segregation energy in Rice and Wang's theory of embrittlement. A negative one weakens the crystal. The number of guests is fixed, as in a fast fracture, and every cell is neutral. The relaxed work takes them from their lowest form in the crystal to their lowest on a face, and the rigid one parts the crystal as it has relaxed around them. The rigid values are those of one cut. The cut one layer further along, or one that leaves the guests on the other half, can be weaker. Other defects of the same atoms in the crystal, such as an interstitial guest beside a vacancy, weren't searched, and may be lower. The z axis is the plane's normal, so a slab's upper face is (0 0 1).", "method": "r²SCAN in VASP 6.6.1 (a patched build), on 36 sites that are 11.7 Å thick, in a cell of 6.40 × 6.40 Å, with about 12.5 Å of vacuum once they're apart. The learned potential PET-MAD ranked the plane's cuts, of which r²SCAN's lowest was taken, and searched the clean faces for a reconstruction in this cell. It then relaxed the guest from the faces' outermost Mo sites, and from each sort of Mo site in the crystal, in 22 relaxations. r²SCAN relaxed the lowest forms, and every value and structure here is DFT's. In the crystal the plane's lattice and the cell's lean were held, and its height relaxed on the coarser mesh, so the traction at no opening isn't quite zero. The guest started from 9 and 3 μB, which VASP spreads over all its valence electrons, so that its d shell gets under half. In the guest's relaxations, the host's own atoms were given moments only on a face whose clean form has some. Proposed forms in which a layer peels off were left out, since in a metastable crystal they begin another phase. So were clean faces on which the search's heat or hard shakes had put an atom on another element's site, or sunk one metal below another, which takes diffusion. The slab's middle, with 12 of its atoms, was held as in the crystal. The rest was relaxed on 16 k-points, and the energy is on 49 k-points, with Methfessel–Paxton smearing of 0.2 eV and, where its faces differ, a dipole correction. A relaxation had that only if the slab has a gap and its two vacuum levels differ by over 1 eV. The closed cell has the same points in the plane, and its cut was opened by lengthening its third vector, with fewer points along that as it opens, which can move the curve's tail by up to 3% of the work. All values are from plane waves to 600 eV and the PAW datasets Mo_sv_GW, Si and Fe_sv_GW. Stresses were corrected for the basis's Pulay stress. Moments, parallel on each face, were tried on any d elements among the atoms that lose bonds. A magnetic state is given if it's over 4 meV lower, so where moments are just setting in, a traction can be too high by a few per cent of the peak. PBEsol, RPBE and r²SCAN+rVV10 repeated the key energies, and the traction at r²SCAN's peak, as single points on its structures, strained to their own lattices, but for r²SCAN+rVV10, which is on r²SCAN's. The other functionals had the starting moments of r²SCAN's magnetic states, and tried no others. Bader's charges are from critic2. Neighbours are listed out to 3.14 Å, or to 1.22 times the nearest one's distance if that is more, and gaps are those on the k-mesh. There is no spin–orbit coupling, zero-point motion or temperature.", "known_errors": "Values of this sort haven't been checked against measurements. In a few tests, a finer k-mesh, a thicker slab or single points in a second code, our DFT code, moved a guest's change in the relaxed work by about 0.01 eV, or under 1% of its cell's work. A harder search of 9 random cases moved none by over 0.01 eV. Those forms are included, but a face, or a guest on a site, may have a lower one too. The changes in the rigid work and the traction depend far more on the guest's form, and on how it lies to the cut: with N in AlN, two equally low forms give the first as 0.0 and −1.0 eV. ", "change_in_the_relaxed_work_eV_per_guest": {"r2SCAN": -1.25, "PBEsol": -1.19, "RPBE": -1.13, "r2SCAN+rVV10": -1.26}, "agreement_on_that_change": "The methods agree on the sign. They span 0.13 eV, or 11% of their mean size.", "change_in_the_relaxed_work_percent": {"r2SCAN": -9.9, "PBEsol": -8.9, "RPBE": -10.0, "r2SCAN+rVV10": -9.0}, "change_in_the_rigid_work_eV_per_guest": {"r2SCAN": -0.95, "PBEsol": -0.81, "RPBE": -0.84, "r2SCAN+rVV10": -0.97}, "change_in_the_peak_traction_percent": {"r2SCAN": -6.0, "PBEsol": -5.3, "RPBE": -5.9, "r2SCAN+rVV10": -5.9}, "agreement_on_the_traction's_change": "The methods agree on the sign. They span 0.7 percentage points, or 12% of their mean size.", "relaxed_work_of_separation_J_per_m2": {"with_guests": {"r2SCAN": 4.44, "PBEsol": 4.81, "RPBE": 3.91, "r2SCAN+rVV10": 4.98}, "clean": {"r2SCAN": 4.93, "PBEsol": 5.27, "RPBE": 4.35, "r2SCAN+rVV10": 5.48}}, "peak_traction_GPa": {"with_guests": {"r2SCAN": 33.2, "PBEsol": 33.9, "RPBE": 30.3, "r2SCAN+rVV10": 34.2}, "clean": {"r2SCAN": 35.4, "PBEsol": 35.8, "RPBE": 32.2, "r2SCAN+rVV10": 36.3}}, "cut": {"bonds_broken_in_the_cell": "8 Mo–Si of 2.62 Å, 16 Si–Si of 2.63 Å", "outermost_atoms": "4 Si on both faces", "gap_between_its_atomic_planes_ang": 1.33}, "perfect_crystal_r2SCAN": {"space_group": "I4/mmm (139)", "conventional_cell_to_which_the_indices_refer": {"a_ang": 3.202, "c_ang": 7.817}, "atoms": [{"element": "Si", "neighbours_ang": "1 Si at 2.575, 4 Mo at 2.605, 1 Mo at 2.621, 4 Si at 2.628", "bader_charge_e": -0.05}, {"element": "Mo", "neighbours_ang": "8 Si at 2.605, 2 Si at 2.621", "bader_charge_e": 0.09}]}, "guest_in_the_crystal_r2SCAN": {"distance_from_the_cut's_middle_ang": 1.93, "neighbours_ang": "8 Si at 2.566, 2 Si at 2.603", "bader_charge_e": 0.03, "moment_muB": 1.8, "expansion_along_the_normal_ang": -0.06, "starts_on_the_coarser_mesh": [{"start": "one of the search's, from 9 μB on the guest", "ended": "as the one given"}, {"start": "one of the search's, from 3 μB on the guest", "energy_eV": 0.0}], "structure": {"cell_ang": [[6.404, 0.0, 0.0], [0.0, 6.404, 0.0], [-1.601, -1.601, 11.671]], "atoms_ang": ["Si 0.000 0.000 0.644", "Mo 1.597 -1.605 1.932", "Si 0.001 -0.002 3.226", "Si 1.602 -1.600 4.560", "Mo 3.207 -3.207 5.846", "Si 1.601 -1.601 7.132", "Si 3.223 -3.223 8.464", "Si 3.223 -3.223 10.988", "Si 0.000 3.202 0.658", "Mo 1.596 1.606 1.934", "Si 0.001 3.203 3.227", "Si 1.603 1.600 4.555", "Mo 3.206 0.004 5.849", "Si 1.601 1.601 7.136", "Si 3.223 0.021 8.463", "Mo 4.803 -1.601 9.726", "Si 3.223 0.021 10.988", "Si 3.202 0.000 0.648", "Mo 4.808 -1.606 1.934", "Si 3.201 -0.001 3.220", "Si 4.802 -1.599 4.555", "Mo 6.399 -3.207 5.844", "Si 4.803 -1.601 7.136", "Si 6.383 -3.223 8.463", "Mo 8.005 -4.803 9.726", "Si 6.383 -3.223 10.988", "Si 3.202 3.202 0.644", "Mo 4.808 1.606 1.936", "Si 3.201 3.203 3.226", "Si 4.802 1.600 4.554", "Mo 6.400 0.005 5.846", "Si 4.803 1.601 7.123", "Si 6.383 0.021 8.464", "Mo 8.005 -1.601 9.726", "Si 6.383 0.021 10.988", "Fe 4.803 -4.803 9.726"]}}, "guest_on_a_face_r2SCAN": {"face": "upper", "height_over_the_host's_outermost_atom_ang": -1.49, "neighbours_ang": "1 Si at 2.308, 4 Si at 2.438, 4 Si at 2.503", "bader_charge_e": -0.34, "moment_muB": 1.42, "work_function_eV": {"upper_face": 4.69, "lower_face": 4.6}, "moment_muB_per_cell": 2.08, "starts_on_the_coarser_mesh": [{"start": "one of the search's, from 9 μB on the guest", "ended": "as the one given"}, {"start": "one of the search's, from 3 μB on the guest", "energy_eV": 0.0}], "structure": {"cell_ang": [[6.404, 0.0, 0.0], [0.0, 6.404, 0.0], [0.0, 0.0, 22.9]], "atoms_ang": ["Si -0.001 0.002 6.363", "Mo 1.602 -1.601 7.567", "Si 0.002 -0.001 8.849", "Si 1.602 -1.601 10.159", "Mo 3.203 -3.202 11.446", "Si 1.602 -1.601 12.734", "Si 3.180 -3.179 14.049", "Si 3.437 -3.436 16.528", "Si -0.001 3.200 6.363", "Mo 1.602 1.601 7.570", "Si 0.002 3.203 8.849", "Si 1.602 1.601 10.159", "Mo 3.203 0.000 11.446", "Si 1.602 1.601 12.734", "Si 3.180 -0.024 14.049", "Mo 4.804 -1.601 15.367", "Si 3.437 0.234 16.528", "Si 3.205 0.002 6.363", "Mo 4.804 -1.601 7.570", "Si 3.202 -0.001 8.849", "Si 4.804 -1.601 10.159", "Mo 6.405 -3.202 11.446", "Si 4.804 -1.601 12.734", "Si 6.429 -3.179 14.049", "Mo 8.006 -4.803 15.367", "Si 6.171 -3.436 16.528", "Si 3.205 3.200 6.363", "Mo 4.804 1.601 7.573", "Si 3.202 3.203 8.849", "Si 4.804 1.601 10.159", "Mo 6.405 0.000 11.446", "Si 4.804 1.601 12.734", "Si 6.429 -0.024 14.049", "Mo 8.006 -1.601 15.320", "Si 6.171 0.234 16.528", "Fe 4.804 -4.803 15.042"]}}, "clean_slab_r2SCAN": {"work_function_eV": 4.6, "largest_move_from_the_crystal's_sites_ang": 0.11}, "rigid_opening_with_guests_r2SCAN": {"columns": ["opening_ang", "energy_J_per_m2", "traction_GPa", "largest_moment_muB"], "rows": ["0 | 0.0 | -0.25 | 1.8", "0.25 | 0.379 | 26.0 | 1.92", "0.45 | 0.978 | 32.6 | 1.98", "0.56 | 1.341 | 33.2 | 2.0", "0.65 | 1.638 | 32.8 | 2.02", "0.9 | 2.417 | 29.0 | 2.07", "1.4 | 3.568 | 16.5 | 2.06", "2.2 | 4.32 | 4.87 | 1.98", "apart | 4.667 | – | 1.97"]}, "rigid_opening_clean_r2SCAN": {"columns": ["opening_ang", "energy_J_per_m2", "traction_GPa"], "rows": ["0 | 0.0 | 0.0", "0.25 | 0.401 | 27.4", "0.45 | 1.034 | 34.5", "0.58 | 1.489 | 35.4", "0.65 | 1.736 | 35.1", "0.9 | 2.577 | 31.8", "1.4 | 3.857 | 18.7", "2.2 | 4.687 | 5.09", "apart | 5.039 | –"]}, "run_times": ["r²SCAN relaxation of the crystal, in VASP (3 atoms): 440 s on 16 vCPUs (AMD EPYC).", "a search of cuts and their faces on the learned potential PET-MAD (9 atoms): 59 s on 16 vCPUs (Intel Xeon).", "r²SCAN relaxation of a slab, in VASP (9 atoms): 159 s on 16 vCPUs (Intel Xeon).", "r²SCAN trial of moments, in VASP (9 atoms): 284 s on 16 vCPUs (AMD EPYC).", "r²SCAN relaxation of a slab, from a shake, in VASP (9 atoms): 330 s on 16 vCPUs (AMD EPYC).", "a search of faces in a wider cell on the learned potential PET-MAD (36 atoms): 459 s on 16 vCPUs (AMD EPYC).", "r²SCAN relaxation of a slab, in VASP, 3 runs (36 atoms): 299 to 3,722 s each on 32 vCPUs (AMD EPYC).", "r²SCAN trial of moments, in VASP (36 atoms): 1,728 s on 32 vCPUs (AMD EPYC).", "r²SCAN relaxation of a slab, from a shake, in VASP (36 atoms): 1,895 s on 32 vCPUs (AMD EPYC).", "a search of a guest's sites on the learned potential PET-MAD (36 atoms): 96 s on 16 vCPUs (Intel Xeon).", "r²SCAN single point of the closed cell, in VASP, 3 runs (36 atoms): 225 to 2,258 s each on 32 vCPUs (AMD EPYC, Intel Xeon).", "r²SCAN single point of a slab, in VASP, 4 runs (36 atoms): 482 to 5,252 s each on 32 vCPUs (AMD EPYC, Intel Xeon).", "r²SCAN single point of a partly opened cut, in VASP, 14 runs (36 atoms): 621 to 2,416 s each on 32 vCPUs (AMD EPYC, Intel Xeon).", "PBEsol relaxation of the crystal, in VASP (3 atoms): 74 s on 16 vCPUs (AMD EPYC).", "PBEsol single point of the closed cell, in VASP, 3 runs (36 atoms): 348 to 1,819 s each on 32 vCPUs (AMD EPYC).", "PBEsol single point of a slab, in VASP, 5 runs (36 atoms): 273 to 1,560 s each on 32 vCPUs (AMD EPYC).", "PBEsol single point of a partly opened cut, in VASP, 3 runs (36 atoms): 374 to 2,060 s each on 32 vCPUs (AMD EPYC, Intel Xeon).", "RPBE relaxation of the crystal, in VASP (3 atoms): 117 s on 16 vCPUs (AMD EPYC).", "RPBE single point of the closed cell, in VASP, 3 runs (36 atoms): 337 to 1,702 s each on 32 vCPUs (AMD EPYC, Intel Xeon).", "RPBE single point of a slab, in VASP, 4 runs (36 atoms): 384 to 1,337 s each on 32 vCPUs (AMD EPYC).", "RPBE single point of a partly opened cut, in VASP, 2 runs (36 atoms): 376 to 1,786 s each on 32 vCPUs (AMD EPYC, Intel Xeon).", "r²SCAN+rVV10 single point of the closed cell, in VASP, 2 runs (36 atoms): 371 to 1,196 s each on 32 vCPUs (AMD EPYC).", "r²SCAN+rVV10 single point of a slab, in VASP, 4 runs (36 atoms): 496 to 1,929 s each on 32 vCPUs (AMD EPYC, Intel Xeon).", "r²SCAN+rVV10 single point of a partly opened cut, in VASP, 2 runs (36 atoms): 942 to 2,012 s each on 32 vCPUs (AMD EPYC).", "r²SCAN relaxation of the crystal with its guest, in VASP, 2 runs (36 atoms): 1,555 to 1,851 s each on 32 vCPUs (AMD EPYC)."]}